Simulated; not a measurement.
{"title": "Ordered monolayers of R–SH (R = octyl) on bare Pd(111)", "method": "Plane-wave PAW DFT in VASP 6.6.1, at 0 K with no vibrations. rev-vdW-DF2 relaxed the structures, and r²SCAN+rVV10, optB88-vdW and BEEF-vdW are single points on those. The three vdW-DFs use VASP's recommended PAW datasets at 500 eV, and r²SCAN+rVV10 harder ones at 600 eV. The single points have real-space projectors, a dipole correction and on a metal a finer mesh of k-points than the relaxations. Smearing is Gaussian, of 0.15 eV on a metal and otherwise 0.03, and energies are extrapolated to none. At each density, rigid molecules with extended chains were packed from random starts, the learned potential PET-MAD-S with D3 relaxed and varied the best of those, and DFT relaxed the lowest few. The free molecule is the lowest of up to four conformers, with its chain extended.", "known_errors": "This kind of calculation missed our marks against measured monolayers, each of which was compared at its measured density, or else at the one with the lowest energy per molecule. For 33 layers the change of work function was off by 0.5 to 0.6 eV (69 to 87%, by the functional), mostly too negative, which is about as poor as guessing one value. Only 8 of those were measured from a clean face, and there rev-vdW-DF2 was off by 0.4 eV (56%). The tilts of 22 were off by 23° (109%), mostly too large. The thicknesses of 13 were off by 18%, and the densities of 18 by 19%, both mostly too small. The energies are unchecked. A second, harder search of 55 random layers found a packing over 0.1 eV lower for 3 of them, by up to 0.3 eV (16%). It moved their changes of work function, which depend strongly on the packing, by about 0.14 eV (12%) on average, and by up to 1.6 eV. Finer k-points moved 16 layers' energies by at most 0.02 eV (0.3% on average). The layer is a perfect crystal with at most three molecules in its cell, on a flat face. So small a cell can space the heads unevenly, which overstates a layer's crowding. A real layer has disordered chains, domains and pinholes, and may rebuild the face, as thiolates do on Cu, Ag and Au by binding adatoms. The search started from the stated form of the head, with acidic protons free to move, so another form may be lower. No barrier to forming the layer, or to its falling apart, was calculated. The energies leave out the entropy that a gas loses on binding, and any solvent, so they don't by themselves say which density forms. ", "face": {"name": "bare Pd(111)", "made": "The slab was cut from the bulk crystal, with 4 atomic layers. The lowest 2 are held at the bulk's places. It keeps the lattice constants of r²SCAN+rVV10, and was relaxed again in each layer's own cell.", "caveat": "r²SCAN+rVV10 makes this slab magnetic, which is probably an artefact of the functional, and an adsorbate that quenches its moments pays for that. The values here are with no spin."}, "molecule": {"formula": "C₈H₁₈S", "smiles": "SCCCCCCCC", "R": "octyl"}, "equation": "R–SH → RS* + ½ H₂", "notation": "* marks what is on the face, and a negative energy is downhill from the clean face and the gas. A tilt is from the face's normal, and the thickness runs from the clean face's highest atom to each molecule's highest, both other than H, and is averaged over the cell's molecules. The change of work function is that of the vacuum level over the face, against that under the slab.", "layers": [{"molecules_per_nm²": 5.09, "area_per_molecule_Å²": 19.7, "molecules_in_the_cell": 1, "k_points": "10×10", "energy_of_the_equation_per_molecule_eV": {"rev-vdW-DF2": -2.03, "r²SCAN+rVV10": -2.18, "optB88-vdW": -2.22, "BEEF-vdW": -1.33}, "energy_per_area_in_rev-vdW-DF2_eV_per_nm²": -10.3, "change_of_work_function_eV": {"rev-vdW-DF2": -1.98, "r²SCAN+rVV10": -1.89, "optB88-vdW": -1.94, "BEEF-vdW": -1.78}, "work_function_of_the_clean_slab_eV": {"rev-vdW-DF2": 5.57, "r²SCAN+rVV10": 5.34, "optB88-vdW": 5.59, "BEEF-vdW": 5.48}, "tilt_of_each_tail_degrees": [30], "thickness_Å": 10.7, "gauche_bonds_within_the_cell's_tails": 0, "each_molecule's_bonds_to_the_face_Å": ["S–Pd 2.29, S–Pd 2.29, S–Pd 2.61"], "packings_relaxed_with_the_potential": 52, "DFT's_other_packings_above_it_eV_per_molecule": [0.02, 0.13]}, {"molecules_per_nm²": 4.36, "area_per_molecule_Å²": 22.9, "molecules_in_the_cell": 2, "k_points": "4×9", "energy_of_the_equation_per_molecule_eV": {"rev-vdW-DF2": -2.17, "r²SCAN+rVV10": -2.34, "optB88-vdW": -2.36, "BEEF-vdW": -1.52}, "energy_per_area_in_rev-vdW-DF2_eV_per_nm²": -9.5, "change_of_work_function_eV": {"rev-vdW-DF2": -1.68, "r²SCAN+rVV10": -1.58, "optB88-vdW": -1.6, "BEEF-vdW": -1.48}, "work_function_of_the_clean_slab_eV": {"rev-vdW-DF2": 5.56, "r²SCAN+rVV10": 5.34, "optB88-vdW": 5.57, "BEEF-vdW": 5.47}, "tilt_of_each_tail_degrees": [38, 40], "thickness_Å": 9.8, "gauche_bonds_within_the_cell's_tails": 0, "each_molecule's_bonds_to_the_face_Å": ["S–Pd 2.29, S–Pd 2.30, S–Pd 2.78", "S–Pd 2.29, S–Pd 2.29"], "packings_relaxed_with_the_potential": 80, "DFT's_other_packings_above_it_eV_per_molecule": [0.06, 0.07]}, {"molecules_per_nm²": 3.81, "area_per_molecule_Å²": 26.2, "molecules_in_the_cell": 1, "k_points": "9×9", "energy_of_the_equation_per_molecule_eV": {"rev-vdW-DF2": -2.27, "r²SCAN+rVV10": -2.46, "optB88-vdW": -2.46, "BEEF-vdW": -1.62}, "energy_per_area_in_rev-vdW-DF2_eV_per_nm²": -8.7, "change_of_work_function_eV": {"rev-vdW-DF2": -1.61, "r²SCAN+rVV10": -1.52, "optB88-vdW": -1.59, "BEEF-vdW": -1.42}, "work_function_of_the_clean_slab_eV": {"rev-vdW-DF2": 5.62, "r²SCAN+rVV10": 5.35, "optB88-vdW": 5.6, "BEEF-vdW": 5.48}, "tilt_of_each_tail_degrees": [48], "thickness_Å": 8.7, "gauche_bonds_within_the_cell's_tails": 0, "each_molecule's_bonds_to_the_face_Å": ["S–Pd 2.30, S–Pd 2.30, S–Pd 2.70"], "packings_relaxed_with_the_potential": 58, "DFT's_other_packings_above_it_eV_per_molecule": [0.03, 0.03]}], "between_the_densities": {"molecules_per_nm²_with_the_lowest_energy_per_molecule": {"rev-vdW-DF2": 3.81, "r²SCAN+rVV10": 3.81, "optB88-vdW": 3.81, "BEEF-vdW": 3.81}, "one_density_is_within_0.05_eV_of_the_lowest_in_every_method": true, "energy_of_each_added_molecule_eV": {"from 3.81 to 4.36 per nm²": {"rev-vdW-DF2": -1.5, "r²SCAN+rVV10": -1.4, "optB88-vdW": -1.7, "BEEF-vdW": -0.8}, "from 4.36 to 5.09 per nm²": {"rev-vdW-DF2": -1.1, "r²SCAN+rVV10": -1.2, "optB88-vdW": -1.3, "BEEF-vdW": -0.2}}, "note": "An added molecule's energy is a small difference between two layers, which magnifies their errors several times."}, "structure_of_one_layer": {"molecules_per_nm²": 5.09, "cell_Å": [[-4.126, 2.382, 0.0], [-0.0, -4.765, 0.0], [0.0, 0.0, 36.0]], "atoms_Å": ["Pd -1.38 -0.79 1.00 held", "Pd 0.00 -1.59 3.25 held", "Pd -2.76 0.02 5.52", "Pd -1.42 -0.82 7.73", "Pd -2.75 -3.18 1.00 held", "Pd -1.38 -3.97 3.25 held", "Pd -4.13 -2.38 5.50", "Pd -2.81 1.52 7.84", "Pd 0.00 -3.18 1.00 held", "Pd -2.75 -1.59 3.25 held", "Pd -1.37 -2.40 5.52", "Pd -4.22 -0.81 7.84", "S -3.04 3.02 9.55", "C -4.10 2.33 10.93", "C -3.26 1.39 11.79", "C -3.96 1.03 13.11", "C -3.12 0.11 13.99", "C -3.77 -0.20 15.34", "C -2.92 -1.09 16.24", "C -3.58 -1.37 17.59", "C -2.70 -2.21 18.52", "H -4.98 1.83 10.50", "H -4.42 3.22 11.49", "H -2.29 1.86 12.01", "H -3.04 0.47 11.21", "H -4.93 0.56 12.90", "H -4.18 1.96 13.66", "H -2.13 0.58 14.16", "H -2.91 -0.83 13.45", "H -3.99 0.75 15.86", "H -4.76 -0.67 15.17", "H -2.71 -2.04 15.72", "H -1.94 -0.61 16.40", "H -4.54 -1.88 17.43", "H -3.82 -0.41 18.08", "H -1.76 -1.69 18.75", "H -3.21 -2.43 19.47", "H -2.44 -3.17 18.05"]}, "run_times": ["rev-vdW-DF2 relaxation of a molecule in VASP, with the learned potential PET-MAD-S choosing the steps, 2 runs (27 atoms): 268 to 273 s each on 32 vCPUs (AMD EPYC).", "single points of a molecule in VASP, in rev-vdW-DF2, optB88-vdW, BEEF-vdW (27 atoms): 271 s on 32 vCPUs (AMD EPYC).", "single points of a molecule in VASP, in r²SCAN+rVV10 (27 atoms): 659 s on 32 vCPUs (AMD EPYC).", "rev-vdW-DF2 relaxation of a molecule in VASP, with the learned potential PET-MAD-S choosing the steps (2 atoms): 160 s on 8 vCPUs (AMD EPYC).", "single points of a molecule in VASP, in rev-vdW-DF2, optB88-vdW, BEEF-vdW (2 atoms): 206 s on 8 vCPUs (AMD EPYC).", "single points of a molecule in VASP, in r²SCAN+rVV10 (2 atoms): 183 s on 8 vCPUs (AMD EPYC).", "search over packings with the learned potential PET-MAD-S and D3, 2 runs (38 to 42 atoms): 123 to 240 s each on 16 vCPUs (AMD EPYC).", "rev-vdW-DF2 relaxation in VASP, with the learned potential PET-MAD-S choosing the steps, 13 runs (12 to 42 atoms): 503 to 2,059 s each on 16 vCPUs (AMD EPYC, Intel Xeon).", "single points in VASP, in rev-vdW-DF2, optB88-vdW, BEEF-vdW, 7 runs (12 to 42 atoms): 1,267 to 2,535 s each on 16 vCPUs (AMD EPYC, Intel Xeon).", "single points in VASP, in r²SCAN+rVV10, 6 runs (12 to 80 atoms): 2,535 to 7,473 s each on 32 vCPUs (AMD EPYC, Intel Xeon).", "single points in VASP, in rev-vdW-DF2, with spin, 2 runs (38 to 42 atoms): 816 to 984 s each on 16 vCPUs (AMD EPYC, Intel Xeon).", "search over packings with the learned potential PET-MAD-S and D3 (80 atoms): 301 s on 32 vCPUs (Intel Xeon).", "rev-vdW-DF2 relaxation in VASP, with the learned potential PET-MAD-S choosing the steps, 3 runs (80 atoms): 1,992 to 3,251 s each on 32 vCPUs (AMD EPYC, Intel Xeon).", "single points in VASP, in rev-vdW-DF2, optB88-vdW, BEEF-vdW (80 atoms): 2,187 s on 32 vCPUs (AMD EPYC).", "single points in VASP, in rev-vdW-DF2, with spin (80 atoms): 2,101 s on 32 vCPUs (AMD EPYC)."]}